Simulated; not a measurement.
{"film": "amorphous In–Zn oxide (In:Zn = 1:2)", "defect": "an added O₂ molecule", "series": "O₂ molecules in amorphous In–Zn oxide (In:Zn = 1:2), from site to site", "method": "Plane-wave PAW DFT in our DFT code, at the one k-point (¼, ¼, ¼) and at the film's own fixed lattice. r²SCAN found the structures, with the middle of a smooth cutoff at 330 eV in the searches and then at 540 eV. HSE06, DD-PBE0 and HISS are single points at those structures, at 510 eV. DD-PBE0 has 1/ε∞ = 0.249 of exact exchange, by the film's calculated ε∞, and HISS is a double range-separated hybrid. An even number of electrons was relaxed without spin, and then tested for a lower magnetic state in r²SCAN, but not in the hybrids. \"HSE06, relaxed\" is no single point, but has each structure converged again in HSE06. At each charge DFT relaxed starting structures about the site. Where a first round of those gave a form of the wanted sort, with an even number of electrons, a learned potential proposed more. The lowest form of that sort was taken, which needn't be the lowest in the cell. Where hops were searched, it then settled, step by step, into any lower minimum that it reaches with its charge kept, either over less than 0.2 eV or, if that minimum is no hop away, by a way no higher than its lowest hop. The film wasn't annealed about it. The two added O stay bonded: as a molecule at 0, a superoxide at −1 and a peroxide at −2. Unlike other even forms, the molecule was relaxed with spin, as a triplet, and has to keep at least 1.4 of its spin of 2 on its own atoms. Two separate added O may lie lower, and so may the charge −4, as two oxide ions. The first starts lay within about 3.5 Å of the chosen O, and were followed wherever they relaxed to. No dispersion correction was added, which would lower a molecule's energy in the film. Its turning and rattling are treated as harmonic vibrations, which is crude in a wide void. A hop moves the defect by over 1.5 Å, or changes which anions are bonded to each other. It keeps its charge all the way, and in r²SCAN has a barrier back of at least 0.15 eV. Ways on which the charge leaves for a band weren't aimed at, and don't count. A hop may only cross the void that it's in, and leaving that can take several times as much, so the lowest doesn't show how mobile it is. It starts beside its cell's widest void, so the barriers to leaving that are probably higher than those between narrower places. Only the triplet's moves to other voids were aimed at, and at most sites only to those in which the molecule has at least 1.6 of its spin. That shuts out narrow voids, and any where it shares its spin with the film's O. A way counts if it keeps 1.4 at every minimum, though it may have less at a saddle. Splitting, or bonding to the film's O as a singlet, may be easier. A hop's barrier is r²SCAN's highest saddle over the start, with no zero-point energy or correction for images. Where it has several, those within 0.1 eV of that one were tested too, and some lower ones, as where its prefactor is large. Its rate adds the waiting time over any of them that lengthens the wait by a quarter or more in some method. An untested one may still be the slowest. A rate is along that one way, and counts no time in any minimum but the start. A hop's end may fall further. A single hop may be undone, so these aren't the activation energies of diffusion. Climbing-image nudged elastic bands (NEBs) ran towards the likeliest neighbouring minima. A saddle was sought at each hump, and any that converged was relaxed down both sides, until saddles, or NEBs with no hump, joined the two ends, or a few rounds had run. The lowest hops found are given, with each sort of end in turn. Rates are from harmonic transition-state theory with quantum modes and no thermal expansion, times Skodje and Truhlar's tunnelling factor for a parabolic barrier. A prefactor is one saddle's rate divided by exp(−barrier/kT), so it includes the zero-point energy, which the barrier leaves out. Every method's rate has r²SCAN's prefactor, in which any other mode within 15 cm⁻¹ of zero counts as 15. The modes are the whole cell's, at the lower cutoff. Structures and charges are r²SCAN's. A way that was still unjoined after a few rounds of NEBs was dropped, unless those put it under every joined hop, in which case more were run. In, Ga and Zn count as bonded to O, F or N within 2.65, 2.35 and 2.5 Å, and to Cl within 0.35 more. Two anions are bonded within 2.1 Å, or 2.3 with Cl. A metal's count of O leaves out an added O₂. Its bond to O is broken or made if it passes that length by 0.15 Å on both sides.", "film's_making": "The film is modelled by 7 cubic, periodic and stoichiometric cells of 156 atoms, with no surface and no hydrogen of their own. A learned potential cooled each from a melt, at 10 K/ps from 1,900 to 700 K, at no pressure. 1 more of this film's cells was dropped for beginning to crystallise. r²SCAN relaxed the cells to zero pressure, though a cube keeps a shear stress of about 1 GPa, and aged them: it put a vacancy (neutral, and +2) or a proton at each O, or a hydride beside each metal atom, relaxed, undid that and relaxed again, and kept any form that was over 0.04 eV lower with no O–O or metal–metal bond. A wider search can still find lower ones. A sputtered or ALD film isn't made so, and its structure may differ.", "known_errors": "At 14 sites of seven such defects in two compositions, r²SCAN's search was repeated with about twice the starts and paths. Two, of F and Cl in an O's place, found lower starts and hadn't ended. Of the others' 14 lowest barriers, eight stayed within 0.05 eV, and six fell, by 3 to 23%, so a lower hop is often missed. Converged again in cells four times as large, in r²SCAN at the lower cutoff, 13 barriers moved by 0.06 eV (root mean square; 4% of their mean), and one of them by about 20%. Another, which moves 26 atoms, didn't converge there. At the same structures, 94 r²SCAN barriers, none of them O₂'s, differed in VASP by 0.05 eV (root mean square; 4% of their mean), and the oxide ion's by 9%. Against the RPA at the same structures, 131 barriers of F, Cl, N₂ and the oxide ion differed by 8% in r²SCAN, 4% in HSE06, 5% in DD-PBE0 and 14% in HISS (root mean squares, over their mean of 1.3 eV). These defects' prefactors weren't tested, and nor was the harmonic approximation.", "lab_check": "We know of no measured barrier or rate that is surely this defect's, so these values are unchecked.", "cell": {"atoms": "In24 Zn48 O84", "side_Å": 12.48, "film's_density_g/cm³": 6.17}, "site": "cell 4, site 121, an O that was chosen beside its cell's widest void", "charges": [{"charge": "0", "start": {"it_is": "a triplet O₂ molecule", "bonds": ["O–O at 1.212 Å"], "its_anions": [{"atom": "O", "its_metals_(and_how_many_O_each_has)": "none", "Bader_charge_e": -0.08, "spin": 0.88}, {"atom": "O", "its_metals_(and_how_many_O_each_has)": "none", "Bader_charge_e": -0.08, "spin": 0.9}]}, "other_charges'_lowest_forms,_with_electrons_at_the_conduction_edge": {"−1": {"away_Å": 1.8, "over_this_start,_with_that_move_but_no_barrier_eV": {"r²SCAN": -0.39, "HSE06": -0.54, "DD-PBE0": -0.84, "HISS": -0.92, "HSE06, relaxed": -0.58}}, "−2": {"away_Å": 4.2, "over_this_start,_with_that_move_but_no_barrier_eV": {"r²SCAN": -0.9, "HSE06": -1.25, "DD-PBE0": -1.86, "HISS": -2.06, "HSE06, relaxed": -1.32}}}, "search": "12 relaxations at neighbouring places, 3 NEBs and 1 saddles, some of which may be the same", "hops": [{"hop": "O₂ moves to another place", "its_move_Å": 1.62, "saddles_on_the_way": 1, "film's_change": {"furthest_move": "O by 2.41 Å", "move_over_0.5_Å": "5 O, 3 Zn and 1 In", "bonds_broken": "2 In–O and 1 Zn–O", "bonds_made": "4 In–O and 1 Zn–O"}, "saddle": {"its_unstable_mode_moves_most": "O", "bonds": ["O–O at 1.220 Å"], "its_anions": [{"atom": "O", "its_metals_(and_how_many_O_each_has)": "Zn at 2.33 Å (4 O)", "Bader_charge_e": -0.08, "spin": 0.87}, {"atom": "O", "its_metals_(and_how_many_O_each_has)": "Zn at 2.37 Å (4 O)", "Bader_charge_e": -0.14, "spin": 0.82}], "moving_O's_metals": "Zn at 1.89 Å (4 O), Zn at 1.89 Å (4 O), Zn at 1.90 Å (4 O)", "atoms_within_3.5_Å_of_the_moving_O_xyz": "O 0.00 0.00 0.00; Zn -1.72 -0.71 0.30; Zn 1.38 1.26 0.29; Zn 0.79 -1.73 -0.09; O -1.53 1.57 -1.25; O -0.94 -2.53 0.30; O 1.32 0.89 2.28; In -0.70 0.51 2.95; O 2.43 -1.67 -1.05; O 1.31 2.66 -1.03; O -2.37 -0.33 2.10; O 3.23 0.92 -0.45; O -1.39 2.77 -1.43; O -3.39 -0.56 -0.57", "imaginary_wavenumber_cm⁻¹": 73}, "end": {"it_is": "a triplet O₂ molecule", "bonds": ["O–O at 1.229 Å"], "its_anions": [{"atom": "O", "its_metals_(and_how_many_O_each_has)": "In at 2.50 Å (5 O)", "Bader_charge_e": -0.16, "spin": 0.81}, {"atom": "O", "its_metals_(and_how_many_O_each_has)": "Zn at 2.42 Å (4 O)", "Bader_charge_e": -0.09, "spin": 0.85}]}, "end_over_the_start_eV": {"r²SCAN": 0.65, "HSE06": 0.82, "DD-PBE0": 0.82, "HISS": 0.93}, "barrier_eV": {"r²SCAN": 0.84, "HSE06": 0.99, "DD-PBE0": 1.0, "HISS": 1.08, "HSE06, relaxed": 0.96}, "barrier's_range_across_methods": {"eV": 0.24, "percent_of_their_mean": 25}, "zero-point_change_eV": -0.01, "rates": {"100 °C": {"prefactor_THz": 3.2, "log10_of_the_rate_per_second": {"r²SCAN": 1.1, "HSE06": -0.9, "DD-PBE0": -1.0, "HISS": -2.1, "HSE06, relaxed": -0.5}, "range_in_decades": 3.2}, "250 °C": {"prefactor_THz": 3.2, "log10_of_the_rate_per_second": {"r²SCAN": 4.4, "HSE06": 3.0, "DD-PBE0": 2.9, "HISS": 2.1, "HSE06, relaxed": 3.2}, "range_in_decades": 2.3}, "400 °C": {"prefactor_THz": 3.1, "log10_of_the_rate_per_second": {"r²SCAN": 6.2, "HSE06": 5.1, "DD-PBE0": 5.0, "HISS": 4.4, "HSE06, relaxed": 5.3}, "range_in_decades": 1.8}}, "notes": ["At the end, relaxing in HSE06 led to another structure, with a move of 1.0 Å, so that has no value."]}], "notes": ["In r²SCAN, HSE06, DD-PBE0, HISS and relaxed HSE06, another charge's lowest form lies under the top of every hop that was found, so it may sooner change its charge in a film that has free electrons. Doing so in place may take more."]}], "note_on_the_runs": "A run of rough relaxations has up to four, with the time of all and the steps of the longest.", "run_times": ["rough r²SCAN relaxations of a search, in our DFT code, 3 runs (158 atoms): 962 to 2,609 s each on 8 vCPUs (AMD EPYC 9755, Intel Xeon).", "rough r²SCAN bands, with their saddles and descents, in our DFT code, 3 runs (158 atoms): 255 to 745 s each on 8 vCPUs (AMD EPYC, Intel Xeon).", "r²SCAN saddle search and single point, in our DFT code (158 atoms): 571 s on 16 vCPUs (Intel Xeon 6975P-C).", "single points in HSE06, DD-PBE0, HISS, with the search for lower states, in our DFT code, 2 runs (158 atoms): 171 to 272 s each on one H100.", "HSE06 saddle search and single point, in our DFT code (158 atoms): 94 s on one H100.", "r²SCAN relaxation and single point, in our DFT code (158 atoms): 788 s on 16 vCPUs (AMD EPYC 9755).", "HSE06 relaxation and single point, in our DFT code (158 atoms): 77 s on one H100.", "the whole cell's rough r²SCAN force constants, by finite differences, in our DFT code, 2 runs (158 atoms): 256 to 292 s each on one H100."]}